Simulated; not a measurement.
{"formula": "Ra2AcTaO6", "space_group": "C2/m", "property": "band gap", "method": {"name": "HSE06, without phonons or spin–orbit coupling, but for the values that name the coupling", "program": "dft"}, "notes": ["HSE06's band edges were sought on its k-mesh, at points where the ground state's bands lie at or near their edges, and where its own levels pointed to a narrower gap. So a place that symmetry doesn't fix is usually taken from those bands, and is only rough.", "The change that spin–orbit coupling makes to the gap is from HSE06 made self-consistent with it.", "Coordinates of k are in the reciprocal axes of the conventional cell.", "The remaining notes are on the crystal's structure and ground state.", "Nearly all the compounds of Ra from which the hull is built are copies of like elements' compounds, so a missing competing phase is likelier than usual."], "values": {"band_gap_eV": 5.0, "gap_type": "indirect", "valence_top_at": "near k = (0.67, 0.27, −0.62)", "conduction_bottom_at": "zone-boundary point k = (1, 0, 0)", "least_direct_gap_eV": 5.12, "least_direct_gap_at": "zone-boundary point k = (1, 0, 0)", "band_gap_with_spin_orbit_eV": 4.93, "gap_type_with_spin_orbit": "indirect, but nearly direct", "least_direct_gap_with_spin_orbit_eV": 4.95}, "structure": {"cell": {"a": 10.793, "b": 6.235, "c": 6.311, "beta": 125.17}, "sites": [["Ra", "4i", 0.2478, 0, 0.7429], ["Ac", "2a", 0, 0, 0], ["Ta", "2d", 0, 0.5, 0.5], ["O", "4i", 0.2773, 0, 0.2163], ["O", "8j", 0.0334, 0.273, 0.3122]], "relaxed_in": "r²SCAN", "starting_structure": "a guess, made by putting other elements into another crystal's structure, with its cell estimated from like compounds, by learned potentials and a fit to DFT's volumes"}, "ground_state": {"method": "r²SCAN", "program": "dft", "energy_above_hull_meV_per_atom": 0, "band_gap_eV": 4.04, "band_gap_with_spin_orbit_eV": 3.96, "magnetic_order": "none"}, "notes_on_the_results": {"on_the_method": {"known_error": "In our tests on 35 oxides of early transition metals to which it gave over 4 eV, HSE06's gap was always wider than the measured one, mostly an edge of absorption, by 1.0 eV on average."}}, "run_times": {"this_property": ["HSE06 single point with band energies, 2 runs (10 atoms, 3×3×3 k-mesh): 12 s (bands at 8 k-points) and 14 s (bands at 3 k-points) on 16 vCPUs (AMD EPYC).", "HSE06+SOC single point with band energies (10 atoms, 3×3×3 k-mesh, bands at 3 k-points): 12 min on 32 vCPUs (AMD EPYC).", "Together these used 6.4 vCPU-hours."]}}